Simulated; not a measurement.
{"film": "amorphous In–Ga oxide (In:Ga = 1:1)", "defect": "one H in an oxygen vacancy", "series": "Single H atoms in oxygen vacancies in amorphous In–Ga oxide (In:Ga = 1:1), from site to site", "method": "Plane-wave PAW DFT in our DFT code, at the one k-point (¼, ¼, ¼) and at the film's own fixed lattice. r²SCAN found the structures, with the middle of a smooth cutoff at 330 eV in the searches and then at 540 eV. HSE06, DD-PBE0 and HISS are single points at those structures, at 510 eV. DD-PBE0 has 1/ε∞ = 0.275 of exact exchange, by the film's calculated ε∞, and HISS is a double range-separated hybrid. An even number of electrons was relaxed without spin, and then tested for a lower magnetic state in r²SCAN, but in the hybrids only at saddles with a narrow gap. \"HSE06, relaxed\" is no single point, but has each structure converged again in HSE06. At each charge DFT relaxed starting structures about the site, and for a full shell that stayed there a learned potential proposed more. The lowest form at the site was taken, which needn't be the lowest in the cell. Where hops were searched, it then settled, step by step, into any lower minimum that it reaches with its electrons kept, either over less than 0.2 eV or, if that minimum is no hop away, by a way no higher than its lowest hop. Values are for the settled form unless they say otherwise. Only forms with the H on metal were searched, and a hydroxyl beside trapped electrons may lie lower. Further electrons count as the defect's if a metal within 4.2 Å of the H has a good share of them, so their trap may be a new bond beside it. Some starts at −1 moved metals or an O by 1 to 3 Å to make room for one, and how fast such a form arises is unknown. The learned potential followed up only the first round of those starts, and only where that gave a new or lower form. A hop moves an O or H by over 1.5 Å to another site, or changes what an H is bonded to. It keeps any trapped electrons at every minimum and saddle on its way, and in r²SCAN has a barrier back of at least 0.15 eV. Its barrier is r²SCAN's highest saddle over the start, with no zero-point energy or correction for images. Where it has several, those within 0.1 eV of that one were tested too, and some lower ones, as where its prefactor is large. Its rate adds the waiting time over any of them that lengthens the wait by a quarter or more in some method. An untested one may still be the slowest. A rate is along that one way, and counts no time in any minimum but the start. A hop's end may fall further. A single hop may be undone, so these aren't the activation energies of diffusion. Climbing-image nudged elastic bands (NEBs) ran towards the likeliest neighbouring minima. A saddle was sought at each hump, and any that converged was relaxed down both sides, until saddles, or NEBs with no hump, joined the two ends, or a few rounds had run. The lowest hops found are given, with each sort of end in turn. Rates are from harmonic transition-state theory with quantum modes and no thermal expansion, times Skodje and Truhlar's tunnelling factor for a parabolic barrier. A prefactor is one saddle's rate divided by exp(−barrier/kT), so it includes the zero-point energy, which the barrier leaves out. Every method's rate has r²SCAN's prefactor, in which any other mode within 15 cm⁻¹ of zero counts as 15. The modes are the whole cell's, at the lower cutoff. Structures and charges are r²SCAN's. In, Ga and Zn count as bonded to O within 2.65, 2.35 and 2.5 Å, and to H within 2.45, 2.2 and 2.25. A bond to O is broken or made if it passes that by 0.15 Å on both sides. Coordinates are in Å from the O, the vacant site, the H or the middle of two H.", "film's_making": "The film is modelled by 8 cubic, periodic and stoichiometric cells of 180 atoms, with no surface and no hydrogen of their own. A learned potential cooled each from a melt, at 10 K/ps from 1,900 to 700 K, at no pressure. r²SCAN relaxed the cells to zero pressure, though a cube keeps a shear stress of about 1 GPa, and aged them: it put a vacancy (neutral, and +2) or a proton at each O, or a hydride beside each metal atom, relaxed, undid that and relaxed again, and kept any form that was over 0.04 eV lower with no O–O or metal–metal bond. A wider search can still find lower ones. A sputtered or ALD film isn't made so, and its structure may differ.", "known_errors": "At 34 sites r²SCAN's search was repeated with twice the effort and another seed. Of their 50 lowest barriers, 37 stayed within 0.05 eV. The rest moved by a median of 24%, and three several-fold, mostly as the defect began in another form. At the full cutoff and with opposite finite differences, 12 hops' r²SCAN prefactors moved by 0.08 of a decade (root mean square; 20%), but the harmonic approximation itself wasn't tested. Converged again in cells eight times as large, in r²SCAN at the lower cutoff, 61 barriers moved by 0.10 eV (root mean square; 12% of their mean), and most where the defect rearranges the film widely. Nine more had saddles whose filled level lay over r²SCAN's conduction edge or within 0.3 eV of it, and at least four of those ionised. Even with their electrons kept at the defect, the nine fell by 25% on average (17% in HSE06 at those structures), and two by over 75%. At the same structures, 31 r²SCAN barriers differed in VASP by 0.05 eV (root mean square; 6%). Against the RPA at the same structures, 36 barriers of defects with H were on average 12% lower in r²SCAN, and 7 to 8% in HSE06 and DD-PBE0, while HISS's scattered by 12%. For 24 of bare vacancies, the root mean square difference was 5% in HSE06 and DD-PBE0, 10% in r²SCAN and 14% in HISS.", "lab_check": "We found no measured barrier or rate that is known to be this defect's, so these values are unchecked. Models of films' anneals and transistors' drift that were built on like calculations have missed their tests against measurements.", "cell": {"atoms": "In36 Ga36 O108", "side_Å": 13.16, "film's_density_g/cm³": 6.02}, "site": "cell 8, site 73 (In2Ga), an O that was chosen at random, apart from its cell's others", "charges": [{"charge": "+1", "start": {"vacant_O_site_in_the_perfect_film": {"its_metals_(and_how_many_O_each_has)": "Ga at 1.83 Å (4 O), In at 2.11 Å (5 O), In at 2.16 Å (6 O)", "Bader_charge_e": -1.28, "electron's_potential_energy_over_the_mean_at_O_eV": -0.16}, "hydrogen_is": "H on metal", "hydrogen": [{"nearest_O_Å": 2.55, "its_metals": "Ga at 1.66 Å (4 O), In at 2.28 Å (5 O)", "Bader_charge_e": -0.47}]}, "search": "60 relaxations at neighbouring places, 40 NEBs and 51 saddles", "hops": [{"hop": "H moves among the metals", "saddles_on_the_way": 2, "H_moves_Å": [2.61], "film's_change": {"furthest_move": "O by 1.94 Å", "move_over_0.5_Å": "1 O and 1 In", "bonds_broken": "2 In–O", "bonds_made": "1 In–O"}, "saddle": {"its_unstable_mode_moves_most": "O", "hydrogen": [{"nearest_O_Å": 2.632, "its_metals": "In at 1.74 Å (4 O)", "Bader_charge_e": -0.37}], "moving_O's_metals": "Ga at 1.82 Å (4 O), In at 2.13 Å (4 O)", "atoms_within_3.5_Å_of_the_moving_O_xyz": "O 0.00 0.00 0.00; Ga -0.01 0.86 1.60; In 0.70 0.68 -1.90; In -1.09 -2.00 1.38; O -0.42 -0.55 2.69; O -2.45 -1.32 -0.04; O 1.84 1.01 1.97; H 0.17 2.33 -1.75; O -1.60 -0.05 -2.45; In -2.67 0.81 -0.91; In 2.96 -0.60 0.92; O 1.18 -1.02 -2.94; O -0.97 2.04 2.64; In -1.88 -2.17 -2.00", "imaginary_wavenumber_cm⁻¹": 98}, "end": {"hydrogen_is": "H on metal", "hydrogen": [{"nearest_O_Å": 2.453, "its_metals": "In at 1.78 Å (4 O)", "Bader_charge_e": -0.41}]}, "end_over_the_start_eV": {"r²SCAN": -0.09, "HSE06": -0.21, "DD-PBE0": -0.23, "HISS": -0.34, "HSE06, relaxed": -0.2}, "barrier_eV": {"r²SCAN": 0.27, "HSE06": 0.17, "DD-PBE0": 0.15, "HISS": 0.1, "HSE06, relaxed": 0.17}, "barrier's_range_across_methods": {"eV": 0.16, "percent_of_their_mean": 95}, "zero-point_change_eV": 0.03, "other_saddles_that_slow_it": [{"over_r²SCAN's_highest_eV": {"r²SCAN": -0.08, "HSE06": 0.02, "DD-PBE0": 0.04, "HISS": 0.16}, "imaginary_wavenumber_cm⁻¹": 126, "zero-point_change_eV": -0.04, "prefactor_THz": {"100 °C": 3.4, "250 °C": 2.6, "400 °C": 2.3}}], "rates": {"100 °C": {"prefactor_THz": 0.43, "log10_of_the_rate_per_second": {"r²SCAN": 8.0, "HSE06": 9.3, "DD-PBE0": 9.4, "HISS": 9.0, "HSE06, relaxed": 9.2}, "range_in_decades": 1.4, "H's_rate_over_D's": 1.0}, "250 °C": {"prefactor_THz": 0.52, "log10_of_the_rate_per_second": {"r²SCAN": 9.1, "HSE06": 10.0, "DD-PBE0": 10.1, "HISS": 9.9, "HSE06, relaxed": 9.9}, "range_in_decades": 0.9, "H's_rate_over_D's": 1.0}, "400 °C": {"prefactor_THz": 0.56, "log10_of_the_rate_per_second": {"r²SCAN": 9.7, "HSE06": 10.4, "DD-PBE0": 10.4, "HISS": 10.3, "HSE06, relaxed": 10.3}, "range_in_decades": 0.7, "H's_rate_over_D's": 1.0}}, "notes": ["Its rates, and H's over D's (in r²SCAN), count the other saddle given too, while the barrier and the prefactor beside them are those of r²SCAN's highest alone. A height over it is from single points at both saddles, as the search left them, with spin tested only at a narrow gap. Relaxed HSE06 takes HSE06's."]}, {"hop": "from H on metal to a hydroxyl", "saddles_on_the_way": 2, "H_moves_Å": [3.92], "film's_change": {"furthest_move": "O by 0.35 Å"}, "saddle": {"its_unstable_mode_moves_most": "H", "hydrogen": [{"nearest_O_Å": 1.387, "next_O_Å": 2.85, "between_those_O_Å": 2.86, "nearest_O's_metals": "Ga at 1.92 Å (4 O), Ga at 1.96 Å (5 O), In at 2.22 Å (5 O)", "its_metals": "In at 1.85 Å (4 O)", "Bader_charge_e": 0.06}], "atoms_within_3.5_Å_of_the_moving_H_xyz": "H 0.00 0.00 0.00; O -0.18 0.76 -1.15; In 0.41 -1.32 1.24; Ga -2.04 1.24 -0.75; Ga 0.60 2.38 -0.49; O -0.83 -1.90 -1.96; O -1.08 2.71 0.29; O 2.50 -0.71 1.40; O -2.06 -2.11 0.76; In 0.11 -0.37 -3.04; O -2.88 0.86 1.02; O 2.13 2.32 0.54; Ga 2.46 1.02 1.85; O 0.78 -3.14 0.28; Ga -2.43 -2.01 -1.09; O -3.18 -0.19 -1.43", "imaginary_wavenumber_cm⁻¹": 921}, "end": {"hydrogen_is": "a hydroxyl", "hydrogen": [{"nearest_O_Å": 0.979, "next_O_Å": 2.52, "between_those_O_Å": 2.77, "nearest_O's_metals": "Ga at 1.98 Å (4 O), Ga at 2.09 Å (5 O), In at 2.30 Å (5 O)", "Bader_charge_e": 0.55}], "trapped_electrons": {"of_the_highest_filled_level": "In with 4 O has 27% (and gains 0.82 e)"}}, "end_over_the_start_eV": {"r²SCAN": 0.45, "HSE06": 0.38, "DD-PBE0": 0.42, "HISS": 0.58, "HSE06, relaxed": 0.37}, "barrier_eV": {"r²SCAN": 0.89, "HSE06": 0.84, "DD-PBE0": 0.86, "HISS": 0.94, "HSE06, relaxed": 0.83}, "barrier's_range_across_methods": {"eV": 0.1, "percent_of_their_mean": 12}, "zero-point_change_eV": -0.02, "rates": {"100 °C": {"prefactor_THz": 11.0, "log10_of_the_rate_per_second": {"r²SCAN": 1.0, "HSE06": 1.7, "DD-PBE0": 1.4, "HISS": 0.4, "HSE06, relaxed": 1.8}, "range_in_decades": 1.4, "H's_rate_over_D's": 2.4}, "250 °C": {"prefactor_THz": 6.9, "log10_of_the_rate_per_second": {"r²SCAN": 4.3, "HSE06": 4.8, "DD-PBE0": 4.6, "HISS": 3.8, "HSE06, relaxed": 4.8}, "range_in_decades": 1.0, "H's_rate_over_D's": 1.8}, "400 °C": {"prefactor_THz": 5.7, "log10_of_the_rate_per_second": {"r²SCAN": 6.1, "HSE06": 6.5, "DD-PBE0": 6.3, "HISS": 5.7, "HSE06, relaxed": 6.5}, "range_in_decades": 0.8, "H's_rate_over_D's": 1.6}}}, {"hop": "from H on metal to a hydroxyl", "saddles_on_the_way": 1, "H_moves_Å": [2.64], "film's_change": {"furthest_move": "O by 1.23 Å", "move_over_0.5_Å": "1 O", "bonds_broken": "1 Ga–O"}, "saddle": {"its_unstable_mode_moves_most": "H", "hydrogen": [{"nearest_O_Å": 1.473, "its_metals": "In at 1.97 Å (4 O)", "Bader_charge_e": 0.03}], "atoms_within_3.5_Å_of_the_moving_H_xyz": "H 0.00 0.00 0.00; O -0.05 1.46 -0.16; In 0.50 -1.90 -0.19; Ga 0.83 1.59 -1.82; O -0.03 0.11 -2.60; Ga 2.69 0.36 0.37; O -2.64 0.36 -0.67; O 1.80 0.80 1.93; In -1.98 1.90 0.61; O 2.63 -1.37 -0.09; Ga -1.86 0.41 -2.42; O 2.53 1.57 -1.05; O -0.93 1.96 2.44; O -1.84 -2.73 -0.80; In 0.91 2.73 1.82; O 0.35 -2.89 1.80", "imaginary_wavenumber_cm⁻¹": 1169}, "end": {"hydrogen_is": "a hydroxyl", "hydrogen": [{"nearest_O_Å": 0.979, "next_O_Å": 2.58, "between_those_O_Å": 2.97, "nearest_O's_metals": "Ga at 1.96 Å (4 O), In at 2.22 Å (5 O)", "Bader_charge_e": 0.53}], "trapped_electrons": {"of_the_highest_filled_level": "In with 4 O has 23% (and gains 0.70 e), In with 5 O has 6% (and gains 0.21 e)", "closest_of_those_metals": "In–In at 3.37 Å, against 3.40 in the perfect film"}}, "end_over_the_start_eV": {"r²SCAN": 0.15, "HSE06": 0.1, "DD-PBE0": 0.15, "HISS": 0.31, "HSE06, relaxed": 0.1}, "barrier_eV": {"r²SCAN": 1.01, "HSE06": 1.02, "DD-PBE0": 1.05, "HISS": 1.17, "HSE06, relaxed": 1.02}, "barrier's_range_across_methods": {"eV": 0.16, "percent_of_their_mean": 16}, "zero-point_change_eV": -0.04, "rates": {"100 °C": {"prefactor_THz": 69.0, "log10_of_the_rate_per_second": {"r²SCAN": 0.2, "HSE06": 0.1, "DD-PBE0": -0.4, "HISS": -2.0, "HSE06, relaxed": 0.1}, "range_in_decades": 2.2, "H's_rate_over_D's": 3.3}, "250 °C": {"prefactor_THz": 31.0, "log10_of_the_rate_per_second": {"r²SCAN": 3.8, "HSE06": 3.7, "DD-PBE0": 3.4, "HISS": 2.2, "HSE06, relaxed": 3.7}, "range_in_decades": 1.6, "H's_rate_over_D's": 2.1}, "400 °C": {"prefactor_THz": 23.0, "log10_of_the_rate_per_second": {"r²SCAN": 5.8, "HSE06": 5.7, "DD-PBE0": 5.5, "HISS": 4.6, "HSE06, relaxed": 5.7}, "range_in_decades": 1.2, "H's_rate_over_D's": 1.7}}}], "notes": ["It also shifts to and from a neighbouring place, over less than 0.2 eV and with too low a barrier back to count as a hop."]}], "note_on_the_runs": "A run of rough relaxations has up to four, with the time of all and the steps of the longest.", "run_times": ["rough r²SCAN relaxations of a search, in our DFT code, 18 runs (180 atoms): 365 to 621 s each on 8 vCPUs (AMD EPYC).", "rough r²SCAN bands, with their saddles and descents, in our DFT code, 40 runs (180 atoms): 249 to 2,448 s each on 8 vCPUs (AMD EPYC, Intel Xeon).", "r²SCAN saddle search and single point, in our DFT code, 3 runs (180 atoms): 332 to 545 s each on 8 vCPUs (AMD EPYC).", "single points in HSE06, DD-PBE0, HISS, with the search for lower states, in our DFT code, 6 runs (180 atoms): 42 to 58 s each on one H200.", "HSE06 saddle search and single point, in our DFT code, 3 runs (180 atoms): 33 to 42 s each on one H200.", "r²SCAN relaxation and single point, in our DFT code, 3 runs (180 atoms): 301 to 644 s each on 8 vCPUs (AMD EPYC, Intel Xeon).", "HSE06 relaxation and single point, in our DFT code, 3 runs (180 atoms): 22 to 31 s each on one H200.", "the whole cell's rough r²SCAN force constants, by finite differences, in our DFT code, 4 runs (180 atoms): 188 to 221 s each on one H200.", "the whole cell's rough r²SCAN force constants, by finite differences, in our DFT code (180 atoms): 206 s on one H100.", "single points in r²SCAN, HSE06, DD-PBE0, HISS, with the search for lower states, in our DFT code, 2 runs (180 atoms): 48 to 65 s each on one H100."]}